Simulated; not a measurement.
{"formula": "AgZr2S4", "space_group": "Fd-3m", "property": "Bader charges", "method": {"name": "r²SCAN, with Bader's analysis of the density", "program": "our DFT code", "known_error": "In our tests on over 100 crystals, our DFT code's and VASP's mean charges of an element differed by 0.01 e in the median, and by about 0.3 e at most, in perchlorates, where our DFT code's match a calculation with all the electrons."}, "notes": ["A Bader charge is not an oxidation state: in a salt it's usually smaller, and in an alloy it also counts how the atoms share the space.", "Our own script averages the atoms' charges, and gives any maximum of the density on a bond between two like atoms of a non-metal or metalloid to those atoms.", "Electrons between the atoms, as in an electride, count as an atom's unless the density has a maximum there."], "values": {"mean_charges_e": {"Ag": 0.49, "Zr": 2.09, "S": -1.17}, "mean_basin_volumes_Å3": {"Ag": 21.7, "Zr": 13.1, "S": 26.6}}, "structure": {"origin_choice": 2, "cell": {"a": 10.723}, "sites": [["Ag", "8a", 0.125, 0.125, 0.125], ["Zr", "16d", 0.5, 0.5, 0.5], ["S", "32e", 0.2587, 0.2587, 0.2587]], "relaxed_in": "r²SCAN", "starting_structure": "a guess, made by putting other elements into another crystal's structure, and relaxing or resizing it with learned potentials"}, "ground_state": {"method": "r²SCAN", "program": "our DFT code", "energy_above_hull_meV_per_atom": 49, "magnetic_order": "none"}, "run_times": {"this_property": ["Our DFT code, r²SCAN single point with Bader charges (14 atoms, 7×7×7 k-mesh): 21 s on 4 vCPUs (AMD EPYC)."]}}